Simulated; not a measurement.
{"formula": "Sr2Zn2Sb2O", "space_group": "P6_3/mmc", "property": "quasiparticle band gap", "method": {"name": "G₀W₀ from r²SCAN with the DFT code's correction for the incomplete basis and the self-energy's off-diagonal terms, without phonons or spin–orbit coupling, but for the values that name the coupling", "program": "The DFT code, with the basis correction and the off-diagonal terms from", "known_error": "In our tests on 8 compounds of Zn, G₀W₀ from r²SCAN with the basis correction and the self-energy's diagonal alone missed 4 measured band gaps by 0.3 eV on average (by 11% in the median) and by 0.6 at worst, and was too wide in 3 and too narrow in 1. It lay from 0.13 eV below to 1.20 eV above the 4 measured optical gaps, which excitons can lower, and differed from them by 18% in the median. Spin–orbit coupling was included in those tests. This record also has the off-diagonal terms, which usually narrow the gaps of Zn's oxides. With them and with spin–orbit coupling, in 3 compounds of Zn, G₀W₀ from r²SCAN missed 3 measured band gaps by 0.2 eV on average (by 9% in the median) and by 0.3 at worst, and was too wide in 2 and too narrow in 1."}, "notes": ["For the gap with spin–orbit coupling, each band edge is moved as the coupling moves it in r²SCAN."], "structure": {"cell": {"a": 4.458, "c": 19.675}, "sites": [["Sr", "2a", 0, 0, 0], ["Sr", "2b", 0, 0, 0.25], ["Zn", "4f", "1/3", "2/3", 0.1478], ["Sb", "4f", "1/3", "2/3", 0.6098], ["O", "2c", "1/3", "2/3", 0.25]], "relaxed_in": "r²SCAN", "starting_structure": "a guess, made by putting other elements into another crystal's structure, and relaxing or resizing it with learned potentials"}, "values": {"band_gap_eV": 1.42, "gap_type": "indirect", "valence_top_at": "Γ", "conduction_bottom_at": "M", "least_direct_gap_eV": 1.91, "least_direct_gap_at": "Γ", "numerical_error_eV": 0.26, "quasiparticle_weight_at_valence_top": 0.78, "quasiparticle_weight_at_conduction_bottom": 0.79, "gap_between_the_same_states_in_r²SCAN_eV": 0.92, "gap_between_the_same_states_with_bare_exchange_eV": 5.5, "band_gap_with_spin_orbit_eV": 1.22, "least_direct_gap_with_spin_orbit_eV": 1.71}, "ground_state": {"method": "r²SCAN", "program": "dft", "energy_above_hull_meV_per_atom": 0, "band_gap_eV": 0.92, "band_gap_with_spin_orbit_eV": 0.72, "magnetic_order": "none"}, "notes_on_the_results": {"notes": ["On 54 k-points, with the screening and the empty bands cut off at 100 eV, G₀W₀'s gap is an unconverged 1.21 eV between the two states that form the edges with the basis correction, but before the bands mix. Extrapolating the mesh, from 25 and 54 points, changes that by +0.01 eV. The DFT code's own correction for the incomplete basis, taken from two further runs on that finer mesh, one without it and one with it and with the program's own choice of bands and screening cutoff, changes it by +0.22 eV. The self-energy's off-diagonal terms, which let the bands mix, are from one more run on that mesh, and change the gap by −0.03 eV. An edge lies between the mesh's points, where the correction is interpolated. The numerical error is about ±0.26 eV, mostly from the basis. The basis's share of that error isn't measured for this crystal, but is taken as 40% of the correction, and at least 0.25 eV. That of the mixing isn't estimated, and is left out.", "Where r²SCAN mixes Zn's filled 3d levels into the valence top, the off-diagonal terms can undo part of that and raise the top, though no second code has checked by how much.", "The weights Z, the gaps between the same states and any remark on the bands' order are for the states before they mix.", "The compact d levels of Zn converge very slowly with the basis in GW, so where they form a band edge, the gap rests on the DFT code's correction for that basis, and may be off by a few tenths of an eV. Its accuracy isn't established for Zn, where the error may be larger.", "The quasiparticle equation is linearised, but for the off-diagonal terms' effect, which is the difference between its roots with and without them. The weights Z are from the runs without the basis correction.", "The DFT code gives the quasiparticle levels and their correction for the basis, and our own scripts extrapolate them in k-points and interpolate them onto a denser mesh of k-points."]}, "run_times": {"this_property": ["G₀W₀@r²SCAN quasiparticle energies with their ground state, 2 runs (14 atoms, 849 bands, 100 eV screening cutoff): 25 s (25 k-points) and 46 s (54 k-points) on 16 vCPUs.", "r²SCAN single point with band energies (14 atoms, 98 k-points, bands at 14 k-points): 15 s on 4 vCPUs (Intel Xeon).", "G₀W₀@r²SCAN quasiparticle energies without the basis correction, with their ground state (14 atoms, 54 k-points, 849 bands, 100 eV screening cutoff): 5.3 min on 4 vCPUs (Intel Xeon).", "G₀W₀@r²SCAN quasiparticle energies with the basis correction, with their ground state (14 atoms, 54 k-points, 511 bands, 100 eV screening cutoff): 5.3 min on 4 vCPUs (Intel Xeon).", "G₀W₀@r²SCAN quasiparticle energies with the basis correction and off-diagonal terms, with their ground state (14 atoms, 54 k-points, 511 bands, 100 eV screening cutoff): 5.1 min on 4 vCPUs (Intel Xeon).", "r²SCAN+SOC single point with band energies (14 atoms, 72 k-points, with a search for the band edges over many further k-points): 18 s on 16 vCPUs (Intel Xeon).", "Together these used 88 vCPU-minutes."]}}